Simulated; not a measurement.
{"film": "amorphous In–Zn oxide (In:Zn = 2:1)", "defect": "an oxygen vacancy", "series": "Oxygen vacancies in amorphous In–Zn oxide (In:Zn = 2:1), from site to site", "method": "Plane-wave PAW DFT in our DFT code, at the one k-point (¼, ¼, ¼) and at the film's own fixed lattice. r²SCAN found the structures, with the middle of a smooth cutoff at 330 eV in the searches and then at 540 eV. HSE06, DD-PBE0 and HISS are single points at those structures, at 510 eV. DD-PBE0 has 1/ε∞ = 0.246 of exact exchange, by the film's calculated ε∞, and HISS is a double range-separated hybrid. An even number of electrons was relaxed without spin, and then tested for a lower magnetic state in r²SCAN, but in the hybrids only at saddles with a narrow gap. \"HSE06, relaxed\" is no single point, but has each structure converged again in HSE06. At each charge DFT relaxed starting structures about the site, and for a full shell that stayed there a learned potential proposed more. The lowest form at the site was taken, which needn't be the lowest in the cell. Where hops were searched, it then settled, step by step, into any lower minimum that it reaches with its electrons kept, either over less than 0.2 eV or, if that minimum is no hop away, by a way no higher than its lowest hop. Values are for the settled form unless they say otherwise. A vacancy lies at that O site of the perfect film which is left over when all O are matched to those by the least movement, so it can move while trapped electrons stay on some of the same metals. An ionised one often settles at another site, and its main level then includes that move. Annealing, which wasn't done, would let an ionised one find lower sites and the glass close up further about it, and so raise its levels. A hop moves an O or H by over 1.5 Å to another site, or changes what an H is bonded to. It keeps any trapped electrons at every minimum and saddle on its way, and in r²SCAN has a barrier back of at least 0.15 eV. Its barrier is r²SCAN's highest saddle over the start, with no zero-point energy or correction for images. Where it has several, those within 0.1 eV of that one were tested too, and some lower ones, as where its prefactor is large. Its rate adds the waiting time over any of them that lengthens the wait by a quarter or more in some method. An untested one may still be the slowest. A rate is along that one way, and counts no time in any minimum but the start. A hop's end may fall further. A single hop may be undone, so these aren't the activation energies of diffusion. Climbing-image nudged elastic bands (NEBs) ran towards the likeliest neighbouring minima. A saddle was sought at each hump, and any that converged was relaxed down both sides, until saddles, or NEBs with no hump, joined the two ends, or a few rounds had run. The lowest hops found are given, with each sort of end in turn. Rates are from harmonic transition-state theory with quantum modes and no thermal expansion, times Skodje and Truhlar's tunnelling factor for a parabolic barrier. A prefactor is one saddle's rate divided by exp(−barrier/kT), so it includes the zero-point energy, which the barrier leaves out. Every method's rate has r²SCAN's prefactor, in which any other mode within 15 cm⁻¹ of zero counts as 15. The modes are the whole cell's, at the lower cutoff. Structures and charges are r²SCAN's. In, Ga and Zn count as bonded to O within 2.65, 2.35 and 2.5 Å, and to H within 2.45, 2.2 and 2.25. A bond to O is broken or made if it passes that by 0.15 Å on both sides. Coordinates are in Å from the O, the vacant site, the H or the middle of two H.", "film's_making": "The film is modelled by 8 cubic, periodic and stoichiometric cells of 168 atoms, with no surface and no hydrogen of their own. A learned potential cooled each from a melt, at 30 K/ps from 1,900 to 700 K, at no pressure. Most compositions were cooled more slowly, but those like this one then tend to crystallise. r²SCAN relaxed the cells to zero pressure, though a cube keeps a shear stress of about 1 GPa, and aged them: it put a vacancy (neutral, and +2) or a proton at each O, or a hydride beside each metal atom, relaxed, undid that and relaxed again, and kept any form that was over 0.04 eV lower with no O–O or metal–metal bond. A wider search can still find lower ones. A sputtered or ALD film isn't made so, and its structure may differ.", "known_errors": "At 34 sites r²SCAN's search was repeated with twice the effort and another seed. Of their 50 lowest barriers, 37 stayed within 0.05 eV. The rest moved by a median of 24%, and three several-fold, mostly as the defect began in another form. At the full cutoff and with opposite finite differences, 12 hops' r²SCAN prefactors moved by 0.08 of a decade (root mean square; 20%), but the harmonic approximation itself wasn't tested. Converged again in cells eight times as large, in r²SCAN at the lower cutoff, 61 barriers moved by 0.10 eV (root mean square; 12% of their mean), and most where the defect rearranges the film widely. Nine more had saddles whose filled level lay over r²SCAN's conduction edge or within 0.3 eV of it, and at least four of those ionised. Even with their electrons kept at the defect, the nine fell by 25% on average (17% in HSE06 at those structures), and two by over 75%. At the same structures, 31 r²SCAN barriers differed in VASP by 0.05 eV (root mean square; 6%). Against the RPA at the same structures, 36 barriers of defects with H were on average 12% lower in r²SCAN, and 7 to 8% in HSE06 and DD-PBE0, while HISS's scattered by 12%. For 24 of bare vacancies, the root mean square difference was 5% in HSE06 and DD-PBE0, 10% in r²SCAN and 14% in HISS. ", "lab_check": "We found no measured barrier or rate that is known to be this defect's, so these values are unchecked. Models of films' anneals and transistors' drift that were built on like calculations have missed their tests against measurements.", "cell": {"atoms": "In48 Zn24 O96", "side_Å": 13.01, "film's_density_g/cm³": 6.48}, "site": "cell 7, site 78 (In3Zn), an O that was chosen at random, apart from its cell's others", "charges": [{"charge": "+2", "start": {"vacant_O_site_in_the_perfect_film": {"its_metals_(and_how_many_O_each_has)": "Zn at 2.10 Å (5 O), In at 2.15 Å (6 O), In at 2.17 Å (5 O), In at 2.30 Å (5 O)", "Bader_charge_e": -1.3, "electron's_potential_energy_over_the_mean_at_O_eV": 0.03}}, "search": "13 relaxations at neighbouring places, 52 NEBs and 46 saddles", "hops": [{"hop": "the vacancy moves", "saddles_on_the_way": 3, "film's_change": {"furthest_move": "O by 1.99 Å", "move_over_0.5_Å": "3 O, 3 Zn and 1 In", "bonds_broken": "2 In–O and 3 Zn–O", "bonds_made": "3 In–O and 3 Zn–O"}, "saddle": {"its_unstable_mode_moves_most": "O", "moving_O's_metals": "In at 1.99 Å (4 O), In at 2.02 Å (4 O)", "atoms_within_3.5_Å_of_the_moving_O_xyz": "O 0.00 0.00 0.00; In -1.56 0.99 0.76; In 0.58 0.28 -1.91; Zn -0.31 -2.05 1.56; O -1.80 -0.79 1.97; O 2.10 -1.10 -1.64; Zn 2.07 0.31 2.35; O -1.79 1.85 -2.16; O 2.04 1.80 -2.03; O 1.28 -1.51 2.78; O 1.20 -3.16 0.66; Zn 1.12 3.09 -1.03", "imaginary_wavenumber_cm⁻¹": 74}, "end": {"metals_about_the_emptied_site": "In2Zn"}, "end_over_the_start_eV": {"r²SCAN": 0.52, "HSE06": 0.64, "DD-PBE0": 0.64, "HISS": 0.86}, "barrier_eV": {"r²SCAN": 0.78, "HSE06": 0.84, "DD-PBE0": 0.85, "HISS": 1.09, "HSE06, relaxed": 0.85}, "barrier's_range_across_methods": {"eV": 0.32, "percent_of_their_mean": 36}, "zero-point_change_eV": -0.06, "rates": {"100 °C": {"prefactor_THz": 21.0, "log10_of_the_rate_per_second": {"r²SCAN": 2.8, "HSE06": 1.9, "DD-PBE0": 1.9, "HISS": -1.4, "HSE06, relaxed": 1.8}, "range_in_decades": 4.3}, "250 °C": {"prefactor_THz": 17.0, "log10_of_the_rate_per_second": {"r²SCAN": 5.8, "HSE06": 5.1, "DD-PBE0": 5.1, "HISS": 2.7, "HSE06, relaxed": 5.0}, "range_in_decades": 3.0}, "400 °C": {"prefactor_THz": 16.0, "log10_of_the_rate_per_second": {"r²SCAN": 7.4, "HSE06": 6.9, "DD-PBE0": 6.8, "HISS": 5.0, "HSE06, relaxed": 6.8}, "range_in_decades": 2.4}}, "notes": ["At the end, relaxing in HSE06 led to another structure, with a move of 1.2 Å, so that has no value."]}, {"hop": "the vacancy moves", "saddles_on_the_way": 1, "film's_change": {"furthest_move": "O by 2.45 Å", "move_over_0.5_Å": "4 O and 3 Zn", "bonds_broken": "1 In–O and 4 Zn–O", "bonds_made": "2 In–O and 4 Zn–O"}, "saddle": {"its_unstable_mode_moves_most": "Zn", "moving_O's_metals": "Zn at 1.91 Å (4 O), In at 2.13 Å (6 O), In at 2.15 Å (6 O), Zn at 2.49 Å (5 O)", "atoms_within_3.5_Å_of_the_moving_O_xyz": "O 0.00 0.00 0.00; Zn -1.45 -0.83 -0.92; In 0.00 1.81 1.12; In 1.83 -0.94 0.63; Zn 1.31 1.26 -1.70; O 2.11 1.12 1.28; O 0.65 2.76 -0.62; O 2.57 -0.11 -1.36; O -0.04 0.51 3.13; O -1.23 -0.55 -2.87; O -3.21 -0.20 0.01; O -1.47 -2.76 -0.83; O -1.87 2.81 0.36", "imaginary_wavenumber_cm⁻¹": 77}, "end": {"metals_about_the_emptied_site": "In2Zn2"}, "end_over_the_start_eV": {"r²SCAN": 0.3, "HSE06": 0.38, "DD-PBE0": 0.38, "HISS": 0.47, "HSE06, relaxed": 0.36}, "barrier_eV": {"r²SCAN": 0.8, "HSE06": 0.85, "DD-PBE0": 0.85, "HISS": 0.96, "HSE06, relaxed": 0.86}, "barrier's_range_across_methods": {"eV": 0.16, "percent_of_their_mean": 19}, "zero-point_change_eV": -0.04, "rates": {"100 °C": {"prefactor_THz": 39.0, "log10_of_the_rate_per_second": {"r²SCAN": 2.8, "HSE06": 2.1, "DD-PBE0": 2.1, "HISS": 0.6, "HSE06, relaxed": 2.0}, "range_in_decades": 2.2}, "250 °C": {"prefactor_THz": 36.0, "log10_of_the_rate_per_second": {"r²SCAN": 5.9, "HSE06": 5.4, "DD-PBE0": 5.4, "HISS": 4.3, "HSE06, relaxed": 5.3}, "range_in_decades": 1.6}, "400 °C": {"prefactor_THz": 34.0, "log10_of_the_rate_per_second": {"r²SCAN": 7.6, "HSE06": 7.2, "DD-PBE0": 7.2, "HISS": 6.3, "HSE06, relaxed": 7.1}, "range_in_decades": 1.2}}}, {"hop": "the vacancy moves", "saddles_on_the_way": 3, "at_the_highest": "a rearrangement on the way", "film's_change": {"furthest_move": "O by 2.58 Å", "move_over_0.5_Å": "10 O, 5 Zn and 4 In", "bonds_broken": "8 In–O and 3 Zn–O", "bonds_made": "9 In–O and 5 Zn–O"}, "saddle": {"its_unstable_mode_moves_most": "O", "moving_O's_metals": "In at 2.08 Å (5 O), In at 2.10 Å (5 O), Zn at 2.16 Å (5 O)", "atoms_within_3.5_Å_of_the_moving_O_xyz": "O 0.00 0.00 0.00; In 0.16 1.96 0.67; In -1.71 -1.14 0.42; Zn 1.68 0.15 -1.36; O 2.18 1.65 -0.16; O -2.68 0.79 -0.49; In 1.98 -1.95 0.76; O 1.64 -1.91 -1.52; In -1.59 1.07 -2.23; O 0.54 0.73 -2.94; O -1.00 -2.97 -0.44; O 1.07 1.53 2.56; O 0.83 -1.84 2.58", "imaginary_wavenumber_cm⁻¹": 70}, "end": {"metals_about_the_emptied_site": "In3Zn"}, "end_over_the_start_eV": {"r²SCAN": -0.56, "HSE06": -0.42, "DD-PBE0": -0.42, "HISS": -0.18, "HSE06, relaxed": -0.41}, "barrier_eV": {"r²SCAN": 0.84, "HSE06": 0.84, "DD-PBE0": 0.85, "HISS": 0.98, "HSE06, relaxed": 0.83}, "barrier's_range_across_methods": {"eV": 0.15, "percent_of_their_mean": 17}, "zero-point_change_eV": -0.02, "rates": {"100 °C": {"prefactor_THz": 3.3, "log10_of_the_rate_per_second": {"r²SCAN": 1.2, "HSE06": 1.2, "DD-PBE0": 1.1, "HISS": -0.8, "HSE06, relaxed": 1.3}, "range_in_decades": 2.1}, "250 °C": {"prefactor_THz": 3.1, "log10_of_the_rate_per_second": {"r²SCAN": 4.4, "HSE06": 4.4, "DD-PBE0": 4.3, "HISS": 3.0, "HSE06, relaxed": 4.5}, "range_in_decades": 1.5}, "400 °C": {"prefactor_THz": 3.1, "log10_of_the_rate_per_second": {"r²SCAN": 6.2, "HSE06": 6.2, "DD-PBE0": 6.1, "HISS": 5.1, "HSE06, relaxed": 6.3}, "range_in_decades": 1.1}}}]}], "note_on_the_runs": "A run of rough relaxations has up to four, with the time of all and the steps of the longest.", "run_times": ["rough r²SCAN relaxations of a search, in our DFT code, 8 runs (167 atoms): 113 to 561 s each on 4 vCPUs (AMD EPYC).", "rough r²SCAN bands, with their saddles and descents, in our DFT code, 64 runs (167 atoms): 82 to 1,143 s each on 8 vCPUs (AMD EPYC, Intel Xeon).", "r²SCAN saddle search and single point, in our DFT code, 3 runs (167 atoms): 260 to 336 s each on 8 vCPUs (AMD EPYC).", "single points in HSE06, DD-PBE0, HISS, with the search for lower states, in our DFT code, 5 runs (167 atoms): 36 to 66 s each on one H200.", "HSE06 saddle search and single point, in our DFT code, 2 runs (167 atoms): 28 to 35 s each on one H100.", "r²SCAN relaxation and single point, in our DFT code, 4 runs (167 atoms): 188 to 390 s each on 8 vCPUs (AMD EPYC, Intel Xeon).", "HSE06 relaxation and single point, in our DFT code, 2 runs (167 atoms): 20 to 28 s each on one H200.", "the whole cell's rough r²SCAN force constants, by finite differences, in our DFT code, 2 runs (167 atoms): 186 to 203 s each on one H100.", "single points in HSE06, DD-PBE0, HISS, with the search for lower states, in our DFT code (167 atoms): 37 s on one H100.", "the whole cell's rough r²SCAN force constants, by finite differences, in our DFT code, 2 runs (167 atoms): 168 to 175 s each on one H200.", "HSE06 saddle search and single point, in our DFT code (167 atoms): 40 s on one H200.", "HSE06 relaxation and single point, in our DFT code (167 atoms): 28 s on one H100."]}